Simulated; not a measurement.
{"material": "F-43m CdTe(100) on P4/mbm RbAlF₄(100)", "family": "junctions of semiconductors and insulators", "design": {"substrate": "RbAlF4", "film": "CdTe", "fit": 1}, "method": "One abrupt interface between two stoichiometric slabs in vacuum, at 0 K, with the film strained to the substrate. Each crystal was relaxed beforehand in r²SCAN+rVV10 in VASP. The learned potential PET-MAD ranked its faces and endings, and with D3 chose the arrangement, and but for a ferromagnet set the film's thinning and inner displacements and each slab's far face, which DFT holds as they are. r²SCAN+rVV10 in our DFT code (PAW, 480 eV, dipole correction) relaxed up to 6 Å on each side of the interface, and the same atoms of each slab alone, for up to three pairs of endings. The values are those of the pair with the highest work of separation less what its two cuts cost in the potential. Band edges are those of the unstrained bulk crystals in HSE06, plus any spin–orbit shift from r²SCAN in VASP, lined up by the atoms' potentials in each slab's middle, and followed to the interface along any field there.", "check_against_measurements": {"summary": "The valence offsets were compared with published measurements on 103 pairs, whatever face was measured, and the conduction offsets on 40, many of them derived from measured gaps. They were 0.91 and 0.93 eV off (root mean square). Half of the valence offsets were within 0.38 eV, but 19 missed by over 1 eV, and the worst by 3.9 eV. Sorted afterwards, those with a face that is said to be made neutral by a partly filled plane, or with a warning of a field, did no better than predicting no change, and those with a gap of over 6 eV were about 1.2 eV off. The work and the dipole are unchecked. About a fifth of the library was added after this comparison: most of its magnets, ordered alloys and semimetals, every crystal of over 24 atoms, and those with Pr, Nd or a noble gas.", "properties": {"valence offset": {"bar": "missed, with a mean error in a change of 0.92 eV, against a bar of 0.35 and 1.76 for predicting no change", "least_change_taken_as_resolved": "0.95 eV"}, "conduction offset": {"bar": "missed, with a mean error in a change of 0.70 eV, against a bar of 0.35 and 1.42 for predicting no change", "least_change_taken_as_resolved": "0.95 eV"}}}, "known_limit": "Where a line on other endings gives only their values, their warnings weren't printed. Such an ending may have a field, charge in its bands, next to no gap or rearranged atoms, as about half of those in a test of junctions did. Our DFT code often warns that a k-mesh, which is shifted off Γ, lacks the crystal's symmetry. For 107 bulk crystals with that warning, the HSE06 gaps were within 0.1 eV of VASP's. Its effect on the slabs is untested.", "warnings": ["CdTe's bare levels, and so the dipole, are those of its partly filled plane, and may be far from a real surface's.", "Nothing tests whether the two crystals would react, or whether this interface could be grown. Other faces, endings or oxygen contents can give very different values."], "caution": "Some of these results are doubtful; see the notes after them.", "substrate": {"formula": "RbAlF4", "space_group": "P4/mbm", "lattice_lengths_A": [5.074, 5.074, 6.233], "face": "(100)", "cells_in_the_ending": 1, "outer_planes_before_relaxing": "F, RbAlF₂ at 1.0 Å, F at 2.0 Å, F at 2.5 Å", "hse06_gap_eV": 9.66, "spin_orbit_coupling_included": true, "bare_ionisation_energy_eV": 9.66, "bare_electron_affinity_eV": -0.0}, "film": {"formula": "CdTe", "space_group": "F-43m", "lattice_lengths_A": [6.527, 6.527, 6.527], "face": "(100)", "cells_in_the_ending": 2, "outer_planes_before_relaxing": "Cd, Te₂ at 1.6 Å", "hse06_gap_eV": 1.29, "spin_orbit_coupling_included": true, "bare_ionisation_energy_eV": 5.27, "bare_electron_affinity_eV": 3.98}, "fit": "6 cells of CdTe(100) on 4 of RbAlF₄(100), with [010] along [001], in 126.5 Å² and 276 atoms; the film is strained by +3.7% and −4.5% in the plane and +0.8% along its normal", "values": {"valence_offset_eV": 5.78, "conduction_offset_eV": -2.59, "work_of_separation_J_per_m2": 0.33, "shortest_distance_across_A": 2.42, "interface_dipole_eV": 1.39, "alignment": "straddling (type I), with the lower conduction edge in CdTe and the higher valence edge in CdTe"}, "standard_errors": {"work_of_separation_J_per_m2": 0.02, "valence_offset_eV": 0.02, "conduction_offset_eV": 0.02, "interface_dipole_eV": 0.13, "shortest_distance_across_A": 0.04}, "definitions": {"valence_offset_eV": "The film's valence edge less the substrate's.", "conduction_offset_eV": "The film's conduction edge less the substrate's.", "work_of_separation_J_per_m2": "The energy to part the interface into two relaxed slabs, with the film still strained.", "shortest_distance_across_A": "The shortest distance between an atom of the substrate and one of the film.", "interface_dipole_eV": "How far joining raises the film's levels against the substrate's, from where a common vacuum level puts them.", "standard_errors": "Rough allowances for tied endings, a field in a slab or charge in r²SCAN's bands. They aren't statistical, and leave out the method's own error."}, "search": ["the learned potential PET-MAD, with D3's dispersion, relaxed 32 placings of 4 pairs of endings, and has a work of separation of 0.35 J/m² for this one", "RbAlF₄ ends, before relaxing and in one cell of its face, in F, RbAlF₂ at 1.0 Å, F at 2.0 Å, F at 2.5 Å", "CdTe(100) is made neutral by a partly filled outer plane, and ends, before relaxing and in 2 cells of its face, in Cd, Te₂ at 1.6 Å"], "other_endings": ["in the same DFT with RbAlF₄ ending in F, RbAlF₂ at 1.5 Å, F at 2.5 Å, which ranks 0.01 J/m² behind: valence offset +5.74 eV, conduction offset −2.63 eV, dipole +1.14 eV and work of separation 0.36 J/m²", "in the same DFT with CdTe ending in Te, Cd₂ at 1.6 Å, which ranks 0.46 J/m² behind: valence offset +3.43 eV, conduction offset −4.94 eV, dipole +0.02 eV and work of separation 0.11 J/m²", "another pair of endings ties with the first, in this ranking or in the potential's alone, so its values could have come first"], "bonding": "shortest distance across 2.42 Å (Cd–F, the film's atom first); contacts within 1.17 times their covalent radii and 0.7 Å of both atoms' shortest: Te–Rb 4.7 per nm² at 3.59–4.11 Å", "structure": {"cell_A": [[0.0, 6.233, 0.0], [-20.298, 0.0, 0.0], [0.0, 0.0, 56.0]], "symbols": "F Rb Al F F F F Rb Al F F F F Rb Al F F F F Rb Al F F F F Rb Al F F F F Rb Al F F F F Rb Al F F F F Rb Al F F F F Rb Al F F F F Rb Al F F F F Rb Al F F F F Rb Al F F F F Rb Al F F F F Rb Al F F F F Rb Al F F F F Rb Al F F F F Rb Al F F F F Rb Al F F F F Rb Al F F F F Rb Al F F F F Rb Al F F F F Rb Al F F F F Rb Al F F F F Rb Al F F F F Rb Al F F F F Rb Al F F F F Rb Al F F F F Rb Al F F F F Rb Al F F F F Rb Al F F F F Rb Al F F F F Rb Al F F F Cd Te Te Cd Cd Te Te Cd Cd Te Te Cd Cd Te Te Cd Cd Te Te Cd Cd Te Te Cd Cd Te Te Cd Cd Te Te Cd Cd Te Te Cd Cd Te Te Cd Cd Te Te Cd Cd Te Te Cd Cd Te Te Cd Cd Te Te Cd Cd Te Te Cd Cd Te Te Cd Cd Te Te Cd Cd Te Te Cd Cd Te Te Cd Cd Te Te Cd Cd Te Te Cd", "substrate_atoms": 192, "positions_from_the_learned_potential_A": [[-11.24, 0.01, 6.86], [-15.44, 3.13, 7.41], [-12.62, 0.0, 7.9], [-12.98, 1.67, 7.58], [-12.98, 4.57, 7.58], [-14.19, 0.0, 8.89], [-11.71, 0.0, 9.41], [-12.74, 3.12, 10.29], [-15.21, 0.0, 10.4], [-15.26, 4.47, 10.36], [-15.26, 1.76, 10.36], [-13.71, 0.0, 11.42], [-11.16, 6.23, 11.92], [-15.22, 3.12, 12.94], [-12.69, 0.0, 12.94], [-12.69, 1.76, 12.94], [-12.69, 4.47, 12.94], [-14.2, 0.0, 13.96], [-11.66, 0.0, 14.46], [-12.69, 3.12, 15.48], [-15.22, 0.0, 15.48], [-15.22, 4.47, 15.48], [-15.22, 1.76, 15.48], [-13.71, 0.0, 16.5], [-11.17, 0.0, 16.99], [-15.22, 3.12, 18.01], [-12.69, 0.0, 18.01], [-12.69, 1.76, 18.01], [-12.69, 4.47, 18.01], [-14.2, 0.0, 19.04], [-11.66, 0.0, 19.53], [-12.69, 3.12, 20.55], [-15.22, 0.0, 20.55], [-15.22, 4.47, 20.55], [-15.22, 1.76, 20.55], [-13.72, 6.2, 21.62], [-11.2, 0.06, 22.08], [-15.25, 3.13, 23.07], [-12.7, 6.09, 23.12], [-12.87, 1.59, 23.37], [-12.62, 4.35, 22.99], [-14.26, 5.79, 24.17], [-11.62, 6.03, 24.59], [-12.8, 2.84, 26.18], [-15.17, 0.15, 25.6], [-15.9, 5.28, 26.72], [-15.48, 1.85, 25.5], [-13.71, 0.29, 26.49], [-6.17, 0.01, 6.86], [-10.36, 3.13, 7.41], [-7.54, 0.0, 7.9], [-7.91, 1.67, 7.58], [-7.9, 4.57, 7.58], [-9.12, 0.0, 8.89], [-6.64, 0.0, 9.41], [-7.67, 3.12, 10.29], [-10.14, 0.0, 10.4], [-10.18, 4.47, 10.36], [-10.18, 1.76, 10.36], [-8.63, 0.0, 11.42], [-6.08, 6.23, 11.92], [-10.15, 3.12, 12.94], [-7.61, 0.0, 12.94], [-7.61, 1.76, 12.94], [-7.61, 4.47, 12.94], [-9.13, 0.0, 13.96], [-6.59, 0.0, 14.46], [-7.61, 3.12, 15.48], [-10.15, 0.0, 15.48], [-10.15, 4.47, 15.48], [-10.15, 1.76, 15.48], [-8.63, 0.0, 16.5], [-6.1, 0.0, 16.99], [-10.15, 3.12, 18.01], [-7.61, 0.0, 18.01], [-7.61, 1.76, 18.01], [-7.61, 4.47, 18.01], [-9.13, 0.0, 19.04], [-6.59, 0.0, 19.53], [-7.61, 3.12, 20.55], [-10.15, 0.0, 20.55], [-10.15, 4.47, 20.55], [-10.15, 1.76, 20.55], [-8.67, 0.0, 21.66], [-6.11, 6.19, 22.1], [-10.21, 2.85, 23.1], [-7.59, 0.04, 23.15], [-7.59, 1.8, 23.09], [-7.68, 4.54, 23.31], [-9.11, 0.19, 24.28], [-6.54, 0.16, 24.66], [-7.59, 3.06, 26.09], [-10.13, 5.83, 25.61], [-10.36, 4.12, 25.49], [-10.64, 1.0, 26.49], [-8.84, 5.57, 26.77], [-1.09, 0.01, 6.86], [-5.29, 3.13, 7.41], [-2.47, 0.0, 7.9], [-2.83, 1.67, 7.58], [-2.83, 4.57, 7.58], [-4.04, 0.0, 8.89], [-1.56, 0.0, 9.41], [-2.6, 3.12, 10.29], [-5.07, 0.0, 10.4], [-5.11, 4.47, 10.36], [-5.11, 1.76, 10.36], [-3.56, 0.0, 11.42], [-1.01, 6.23, 11.92], [-5.07, 3.12, 12.94], [-2.54, 0.0, 12.94], [-2.54, 1.76, 12.94], [-2.54, 4.47, 12.94], [-4.05, 0.0, 13.96], [-1.52, 0.0, 14.46], [-2.54, 3.12, 15.48], [-5.07, 0.0, 15.48], [-5.07, 4.47, 15.48], [-5.07, 1.76, 15.48], [-3.56, 0.0, 16.5], [-1.02, 0.0, 16.99], [-5.07, 3.12, 18.01], [-2.54, 0.0, 18.01], [-2.54, 1.76, 18.01], [-2.54, 4.47, 18.01], [-4.05, 0.0, 19.04], [-1.52, 0.0, 19.53], [-2.54, 3.12, 20.55], [-5.07, 0.0, 20.55], [-5.07, 4.47, 20.55], [-5.07, 1.76, 20.55], [-3.56, 0.03, 21.62], [-1.02, 6.18, 22.08], [-5.09, 3.13, 23.1], [-2.5, 0.14, 23.13], [-2.44, 1.89, 23.0], [-2.67, 4.64, 23.37], [-4.06, 0.43, 24.14], [-1.43, 0.22, 24.61], [-2.55, 3.36, 26.04], [-4.95, 6.19, 25.58], [-5.22, 4.49, 25.53], [-5.33, 1.4, 26.43], [-3.48, 5.97, 26.53], [-16.32, 0.01, 6.86], [-0.21, 3.13, 7.41], [-17.69, 0.0, 7.9], [-18.06, 1.67, 7.58], [-18.05, 4.57, 7.58], [-19.27, 0.0, 8.89], [-16.79, 0.0, 9.41], [-17.82, 3.12, 10.29], [-20.29, 0.0, 10.4], [-0.03, 4.47, 10.36], [-0.03, 1.76, 10.36], [-18.78, 0.0, 11.42], [-16.23, 6.23, 11.92], [0.0, 3.12, 12.94], [-17.76, 0.0, 12.94], [-17.76, 1.76, 12.94], [-17.76, 4.47, 12.94], [-19.28, 0.0, 13.96], [-16.74, 0.0, 14.46], [-17.76, 3.12, 15.48], [0.0, 0.0, 15.48], [0.0, 4.47, 15.48], [0.0, 1.76, 15.48], [-18.78, 0.0, 16.5], [-16.25, 0.0, 16.99], [0.0, 3.12, 18.01], [-17.76, 0.0, 18.01], [-17.76, 1.76, 18.01], [-17.76, 4.47, 18.01], [-19.28, 0.0, 19.04], [-16.74, 0.0, 19.53], [-17.76, 3.12, 20.55], [0.0, 0.0, 20.55], [0.0, 4.47, 20.55], [0.0, 1.76, 20.55], [-18.79, 0.01, 21.6], [-16.24, 0.04, 22.07], [-0.02, 3.32, 23.11], [-17.74, 6.2, 23.09], [-17.83, 1.71, 23.24], [-17.74, 4.44, 23.04], [-19.26, 6.05, 24.16], [-16.67, 6.07, 24.57], [-17.9, 3.35, 26.06], [-20.14, 0.32, 25.61], [-0.28, 5.06, 26.31], [-0.12, 2.03, 25.61], [-18.69, 0.56, 26.58], [-6.9, 0.15, 49.14], [-4.99, 4.57, 49.11], [-2.03, 1.97, 49.1], [-0.12, 3.27, 47.38], [-3.51, 0.15, 47.45], [-5.2, 1.69, 45.76], [-1.82, 4.85, 45.76], [-0.13, 0.15, 44.12], [-3.52, 3.27, 44.12], [-5.21, 4.83, 42.47], [-1.82, 1.71, 42.47], [-6.9, 3.27, 40.83], [-3.52, 0.15, 40.83], [-5.21, 1.71, 39.18], [-1.82, 4.83, 39.18], [-0.13, 0.15, 37.54], [-3.52, 3.27, 37.54], [-5.21, 4.83, 35.89], [-1.82, 1.71, 35.89], [-6.9, 3.27, 34.25], [-3.52, 0.15, 34.25], [-5.19, 1.71, 32.64], [-1.83, 4.85, 32.62], [-6.86, 0.12, 31.0], [-3.53, 3.29, 30.97], [-5.46, 4.58, 29.3], [-1.63, 1.94, 29.3], [-3.58, 0.18, 28.89], [-0.13, 0.15, 49.14], [-18.52, 4.57, 49.11], [-15.56, 1.97, 49.1], [-13.66, 3.27, 47.38], [-17.04, 0.15, 47.45], [-18.73, 1.69, 45.76], [-15.35, 4.85, 45.76], [-13.67, 0.15, 44.12], [-17.05, 3.27, 44.12], [-18.74, 4.83, 42.47], [-15.36, 1.71, 42.47], [-0.13, 3.27, 40.83], [-17.05, 0.15, 40.83], [-18.74, 1.71, 39.18], [-15.36, 4.83, 39.18], [-13.67, 0.15, 37.54], [-17.05, 3.27, 37.54], [-18.74, 4.83, 35.89], [-15.36, 1.71, 35.89], [-0.13, 3.27, 34.25], [-17.05, 0.15, 34.25], [-18.75, 1.68, 32.64], [-15.32, 4.88, 32.6], [-0.12, 0.14, 30.94], [-17.02, 3.26, 31.04], [-18.98, 4.48, 29.41], [-15.31, 1.94, 29.2], [-17.16, 0.06, 28.64], [-13.67, 0.15, 49.14], [-11.76, 4.57, 49.11], [-8.8, 1.97, 49.1], [-6.89, 3.27, 47.38], [-10.28, 0.15, 47.45], [-11.97, 1.69, 45.76], [-8.59, 4.85, 45.76], [-6.9, 0.15, 44.12], [-10.28, 3.27, 44.12], [-11.97, 4.83, 42.47], [-8.59, 1.71, 42.47], [-13.67, 3.27, 40.83], [-10.28, 0.15, 40.83], [-11.97, 1.71, 39.18], [-8.59, 4.83, 39.18], [-6.9, 0.15, 37.54], [-10.28, 3.27, 37.54], [-11.97, 4.83, 35.89], [-8.59, 1.71, 35.89], [-13.67, 3.27, 34.25], [-10.28, 0.15, 34.25], [-12.03, 1.66, 32.61], [-8.59, 4.85, 32.66], [-13.71, 0.19, 30.79], [-10.33, 3.29, 31.05], [-12.04, 4.68, 29.26], [-8.29, 2.05, 29.5], [-10.04, 0.17, 28.82]], "relaxed_positions_A": [[-11.24, 0.01, 6.86], [-15.44, 3.13, 7.41], [-12.62, 0.0, 7.9], [-12.98, 1.67, 7.58], [-12.98, 4.57, 7.58], [-14.19, 0.0, 8.89], [-11.71, 0.0, 9.41], [-12.74, 3.12, 10.29], [-15.21, 0.0, 10.4], [-15.26, 4.47, 10.36], [-15.26, 1.76, 10.36], [-13.71, 0.0, 11.42], [-11.16, 6.23, 11.92], [-15.22, 3.12, 12.94], [-12.69, 0.0, 12.94], [-12.69, 1.76, 12.94], [-12.69, 4.47, 12.94], [-14.2, 0.0, 13.96], [-11.66, 0.0, 14.46], [-12.69, 3.12, 15.48], [-15.22, 0.0, 15.48], [-15.22, 4.47, 15.48], [-15.22, 1.76, 15.48], [-13.71, 0.0, 16.5], [-11.17, 0.0, 16.99], [-15.22, 3.12, 18.01], [-12.69, 0.0, 18.01], [-12.69, 1.76, 18.01], [-12.69, 4.47, 18.01], [-14.2, 0.0, 19.04], [-11.66, 0.0, 19.53], [-12.69, 3.12, 20.55], [-15.22, 0.0, 20.55], [-15.22, 4.47, 20.55], [-15.22, 1.76, 20.55], [-13.72, 6.2, 21.58], [-11.2, 0.06, 22.06], [-15.26, 3.15, 23.08], [-12.71, 6.1, 23.11], [-12.87, 1.6, 23.31], [-12.62, 4.36, 22.97], [-14.27, 5.81, 24.12], [-11.62, 6.06, 24.55], [-12.8, 2.81, 26.24], [-15.17, 0.15, 25.58], [-15.92, 5.29, 26.69], [-15.47, 1.85, 25.48], [-13.7, 0.25, 26.45], [-6.17, 0.01, 6.86], [-10.36, 3.13, 7.41], [-7.54, 0.0, 7.9], [-7.91, 1.67, 7.58], [-7.9, 4.57, 7.58], [-9.12, 0.0, 8.89], [-6.64, 0.0, 9.41], [-7.67, 3.12, 10.29], [-10.14, 0.0, 10.4], [-10.18, 4.47, 10.36], [-10.18, 1.76, 10.36], [-8.63, 0.0, 11.42], [-6.08, 6.23, 11.92], [-10.15, 3.12, 12.94], [-7.61, 0.0, 12.94], [-7.61, 1.76, 12.94], [-7.61, 4.47, 12.94], [-9.13, 0.0, 13.96], [-6.59, 0.0, 14.46], [-7.61, 3.12, 15.48], [-10.15, 0.0, 15.48], [-10.15, 4.47, 15.48], [-10.15, 1.76, 15.48], [-8.63, 0.0, 16.5], [-6.1, 0.0, 16.99], [-10.15, 3.12, 18.01], [-7.61, 0.0, 18.01], [-7.61, 1.76, 18.01], [-7.61, 4.47, 18.01], [-9.13, 0.0, 19.04], [-6.59, 0.0, 19.53], [-7.61, 3.12, 20.55], [-10.15, 0.0, 20.55], [-10.15, 4.47, 20.55], [-10.15, 1.76, 20.55], [-8.66, -0.01, 21.63], [-6.1, 6.2, 22.08], [-10.23, 2.86, 23.12], [-7.59, 0.04, 23.13], [-7.61, 1.79, 23.06], [-7.68, 4.53, 23.26], [-9.12, 0.17, 24.24], [-6.54, 0.16, 24.63], [-7.61, 3.08, 26.11], [-10.13, 5.85, 25.58], [-10.39, 4.15, 25.48], [-10.62, 1.04, 26.44], [-8.84, 5.59, 26.73], [-1.09, 0.01, 6.86], [-5.29, 3.13, 7.41], [-2.47, 0.0, 7.9], [-2.83, 1.67, 7.58], [-2.83, 4.57, 7.58], [-4.04, 0.0, 8.89], [-1.56, 0.0, 9.41], [-2.6, 3.12, 10.29], [-5.07, 0.0, 10.4], [-5.11, 4.47, 10.36], [-5.11, 1.76, 10.36], [-3.56, 0.0, 11.42], [-1.01, 6.23, 11.92], [-5.07, 3.12, 12.94], [-2.54, 0.0, 12.94], [-2.54, 1.76, 12.94], [-2.54, 4.47, 12.94], [-4.05, 0.0, 13.96], [-1.52, 0.0, 14.46], [-2.54, 3.12, 15.48], [-5.07, 0.0, 15.48], [-5.07, 4.47, 15.48], [-5.07, 1.76, 15.48], [-3.56, 0.0, 16.5], [-1.02, 0.0, 16.99], [-5.07, 3.12, 18.01], [-2.54, 0.0, 18.01], [-2.54, 1.76, 18.01], [-2.54, 4.47, 18.01], [-4.05, 0.0, 19.04], [-1.52, 0.0, 19.53], [-2.54, 3.12, 20.55], [-5.07, 0.0, 20.55], [-5.07, 4.47, 20.55], [-5.07, 1.76, 20.55], [-3.56, 0.02, 21.59], [-1.01, 6.18, 22.07], [-5.09, 3.1, 23.13], [-2.5, 0.12, 23.11], [-2.44, 1.87, 22.97], [-2.66, 4.62, 23.3], [-4.06, 0.39, 24.09], [-1.44, 0.19, 24.59], [-2.58, 3.36, 26.08], [-4.95, 6.21, 25.56], [-5.23, 4.51, 25.51], [-5.3, 1.46, 26.32], [-3.49, 5.99, 26.52], [-16.32, 0.01, 6.86], [-0.21, 3.13, 7.41], [-17.69, 0.0, 7.9], [-18.06, 1.67, 7.58], [-18.05, 4.57, 7.58], [-19.27, 0.0, 8.89], [-16.79, 0.0, 9.41], [-17.82, 3.12, 10.29], [-20.29, 0.0, 10.4], [-0.03, 4.47, 10.36], [-0.03, 1.76, 10.36], [-18.78, 0.0, 11.42], [-16.23, 6.23, 11.92], [0.0, 3.12, 12.94], [-17.76, 0.0, 12.94], [-17.76, 1.76, 12.94], [-17.76, 4.47, 12.94], [-19.28, 0.0, 13.96], [-16.74, 0.0, 14.46], [-17.76, 3.12, 15.48], [0.0, 0.0, 15.48], [0.0, 4.47, 15.48], [0.0, 1.76, 15.48], [-18.78, 0.0, 16.5], [-16.25, 0.0, 16.99], [0.0, 3.12, 18.01], [-17.76, 0.0, 18.01], [-17.76, 1.76, 18.01], [-17.76, 4.47, 18.01], [-19.28, 0.0, 19.04], [-16.74, 0.0, 19.53], [-17.76, 3.12, 20.55], [0.0, 0.0, 20.55], [0.0, 4.47, 20.55], [0.0, 1.76, 20.55], [-18.78, 0.01, 21.56], [-16.24, 0.03, 22.05], [-0.04, 3.32, 23.15], [-17.74, 6.21, 23.07], [-17.8, 1.73, 23.18], [-17.76, 4.45, 23.02], [-19.27, 6.11, 24.1], [-16.68, 6.1, 24.55], [-17.92, 3.32, 26.09], [-20.14, 0.3, 25.58], [-0.24, 4.99, 26.19], [-0.15, 2.0, 25.58], [-18.7, 0.53, 26.55], [-6.9, 0.15, 49.16], [-4.99, 4.58, 49.12], [-2.03, 1.97, 49.12], [-0.12, 3.28, 47.4], [-3.51, 0.16, 47.47], [-5.2, 1.69, 45.77], [-1.82, 4.85, 45.77], [-0.13, 0.16, 44.14], [-3.51, 3.28, 44.14], [-5.21, 4.83, 42.49], [-1.82, 1.72, 42.49], [-6.9, 3.28, 40.85], [-3.51, 0.16, 40.85], [-5.21, 1.72, 39.2], [-1.82, 4.83, 39.2], [-0.13, 0.16, 37.56], [-3.51, 3.28, 37.56], [-5.21, 4.83, 35.91], [-1.82, 1.72, 35.91], [-6.9, 3.28, 34.27], [-3.51, 0.16, 34.27], [-5.18, 1.71, 32.63], [-1.84, 4.85, 32.62], [-6.86, 0.13, 31.01], [-3.52, 3.28, 30.97], [-5.45, 4.58, 29.27], [-1.6, 1.93, 29.29], [-3.56, 0.19, 28.9], [-0.13, 0.15, 49.16], [-18.52, 4.58, 49.12], [-15.56, 1.97, 49.12], [-13.65, 3.28, 47.4], [-17.04, 0.16, 47.47], [-18.73, 1.69, 45.77], [-15.35, 4.85, 45.77], [-13.66, 0.16, 44.14], [-17.05, 3.28, 44.14], [-18.74, 4.83, 42.49], [-15.36, 1.72, 42.49], [-0.13, 3.28, 40.85], [-17.05, 0.16, 40.85], [-18.74, 1.72, 39.2], [-15.36, 4.83, 39.2], [-13.66, 0.16, 37.56], [-17.05, 3.28, 37.56], [-18.74, 4.83, 35.91], [-15.36, 1.72, 35.91], [-0.13, 3.28, 34.27], [-17.05, 0.16, 34.27], [-18.74, 1.69, 32.65], [-15.32, 4.88, 32.6], [-0.11, 0.14, 30.98], [-17.02, 3.27, 31.03], [-18.98, 4.51, 29.39], [-15.3, 1.94, 29.19], [-17.15, 0.07, 28.62], [-13.66, 0.15, 49.16], [-11.75, 4.58, 49.12], [-8.8, 1.97, 49.12], [-6.89, 3.28, 47.4], [-10.28, 0.16, 47.47], [-11.97, 1.69, 45.77], [-8.59, 4.85, 45.77], [-6.9, 0.16, 44.14], [-10.28, 3.28, 44.14], [-11.97, 4.83, 42.49], [-8.59, 1.72, 42.49], [-13.66, 3.28, 40.85], [-10.28, 0.16, 40.85], [-11.97, 1.72, 39.2], [-8.59, 4.83, 39.2], [-6.9, 0.16, 37.56], [-10.28, 3.28, 37.56], [-11.97, 4.83, 35.91], [-8.59, 1.72, 35.91], [-13.66, 3.28, 34.27], [-10.28, 0.16, 34.27], [-12.02, 1.67, 32.61], [-8.59, 4.85, 32.66], [-13.72, 0.2, 30.83], [-10.33, 3.3, 31.05], [-12.06, 4.68, 29.26], [-8.31, 2.04, 29.48], [-10.05, 0.16, 28.8]], "largest_force_eV_per_A": 0.053}, "notes_on_the_results": {"warnings": ["The interface has rearranged, moving an atom of F in RbAlF₄ by 1.5 Å and an atom of Cd in CdTe by 1.2 Å. The work includes that, and another search could end elsewhere."]}, "run_times": ["structure search with the learned potential PET-MAD and D3 (276 atoms): 1,516 s on 16 vCPUs (AMD EPYC).", "r²SCAN+rVV10 potentials and edges of a bulk crystal in our DFT code, 2 runs (2 to 12 atoms): 4 to 7 s each on 16 vCPUs (AMD EPYC).", "HSE06 band edges of a bulk crystal in our DFT code, 2 runs (2 to 12 atoms): 9 s each on 16 vCPUs (AMD EPYC).", "r²SCAN+rVV10 relaxation of a slab in our DFT code, 3 runs (276 atoms): 1,118 to 1,439 s each on 60 vCPUs (AMD EPYC).", "r²SCAN+rVV10 single point of a slab in our DFT code, 3 runs (276 atoms): 431 to 1,159 s each on 60 vCPUs (AMD EPYC, Intel Xeon).", "r²SCAN+rVV10 relaxation of a slab in our DFT code, 4 runs (84 to 192 atoms): 149 to 1,041 s each on 16 vCPUs (Intel Xeon).", "r²SCAN+rVV10 single point of a slab in our DFT code, 4 runs (84 to 192 atoms): 110 to 461 s each on 16 vCPUs (AMD EPYC, Intel Xeon)."]}